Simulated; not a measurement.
{"reaction": "Si(CH3)3(N(CH3)2) + GeH4 → SiH(CH3)2(N(CH3)2) + GeH3CH3", "what": "Exchange of ligands in the gas: CH3 on Si changes places with H on the Ge of GeH4.", "about": "One reaction of two uncharged molecules in the gas. The first is a precursor for atomic layer or chemical vapour deposition, a fragment of one or the product of its earlier exchanges, and the other a co-reactant, etchant, by-product or radical that it may meet. Such reactions run where doses overlap, and are only analogues of those on a surface. The reaction was listed by rule, so the same pair may react faster in another way, and its molecules may never have been made. Each is taken as a monomer, though some, such as BH3 and many of Al's, dimerise. Formulas show which atoms are joined, and no multiple bonds.", "method": {"program": "PySCF 2.15.1, in Gaussian basis sets with density fitting. Elements beyond Kr have scalar-relativistic core potentials, and lighter ones no relativity.", "search": "The learned potential OrbMol-v2 searched each molecule's shapes, conformers and spins. It sought the path from random guesses with the bonds half made, and by drawing the free molecules together, and followed each saddle down on both sides. Isomers of one complex are taken to interconvert freely.", "structures": "The lowest few forms of each molecule and the lowest path's saddles were relaxed in ωB97X-D3(BJ), in def2-TZVP with def2-SVP on C and H. So were that path's intermediates, and the reactants' complex and the deepest one where the potential binds them by over 34 kJ/mol, in one whole spin. That functional also gave the harmonic vibrations (by finite differences), the dipoles, the Mayer bond orders and the Hirshfeld charges, whose free atoms are spherical, spin-restricted Hartree–Fock ones.", "energies": "Single points on those structures in def2-TZVPD, with no counterpoise correction. ωB97M-V is the main method, and each molecule has the spin that is lowest in it. Open shells are unrestricted, and so is a singlet saddle, pair's complex or molecule with a partly filled d shell, where ωB97X-D3(BJ) finds that lower. Those states were tested for stability only in that functional, from which the others start. The d⁰ molecules of Cr, Ru and Os were tested too, unless a doubt says otherwise, but are taken as open shells only where all four functionals prefer that by 8 kJ/mol or more, since exact exchange favours it. Other singlet molecules are restricted and untested. r²SCAN has no exact exchange, and usually puts barriers too low. Spin–orbit coupling is left out, but for the levels of free O, OH and halogen atoms, which are from separate first-order PBE0 runs in our DFT code.", "CCSD(T)": "On restricted Hartree–Fock orbitals with a frozen core, in def2-TZVPP, plus MP2's change on going to def2-QZVPP. It isn't extrapolated to a complete basis. Transition metals' outer s and p shells, and the d shells of Ga to Br and In to I, are correlated in these valence bases with no counterpoise correction, which overbinds their saddles and complexes (by up to 26 kJ/mol, or 39%, in a few tests in MP2).", "thermal_terms": "Ideal gases at 1 bar, of rigid rotors with unscaled harmonic vibrations, each in one conformer. The entropy of modes under about 100 cm⁻¹ is damped by Grimme's formula. All the methods share these terms.", "rates": "Transition-state theory from the free reactants over each saddle, with Eckart's tunnelling. That is in series with their meeting, as hard spheres 5 Å across, and with the products' parting, by detailed balance with such a meeting (or for a single product, with its falling apart at kT/h). They're forward rates, in the limit of high pressure, with any complex in a steady state. An error of 10 kJ/mol changes one eightfold at 300 °C. The shared entropies' error can be tenfold too, and isn't in the spread."}, "known_errors": ["Against measurements on small molecules, ωB97M-V missed three of our five marks. Its reaction enthalpies are off by 7 kJ/mol on average (8%) in 27 cases with no transition metal, which passed, and by 20 (24%) in 14 with one, which missed. Its 16 rates of abstraction are off threefold on average, which passed. Its 12 other rates are off twentyfold, and their changes between like cases by 106%, which missed. The worst are its only two of transition metals: Ti(NMe2)4 with NH3 is ten million times too slow, for no known reason, and Fe(CO)4 with H2, which changes spin, 20,000 times too fast. Its 20 activation energies are off by 7 kJ/mol (42%), which missed. In that order CCSD(T), which lacks that Ti case, is off by 6%, 16%, elevenfold, eightfold and 21%. Four more cases have no calculated rate. Nearly all the rates are of silanes and germanes, and none is of Mo, W, Ru, Rh or Ir, nor of an exchange between centres, a silylation, an addition to an oxo or a transfer of O.", "In 47 random cases with a rate, most of them small, a separate search from other random starts gave one over ten times higher in 1 (2%), by 300,000 times, and over ten times lower in 2.", "DFT refines only the potential's lowest saddle for a stage, unless that fails. "], "molecules": {"Si(CH3)3(N(CH3)2)": {"spin": "singlet", "reacting_bonds": ["Si–C 1.87 Å, order 1.13"], "charges_e": ["Si +0.41"], "dipole_D": 0.31, "symmetry_number": 1}, "GeH4": {"spin": "singlet", "reacting_bonds": ["Ge–H 1.53 Å, order 0.96"], "charges_e": ["Ge +0.24"], "dipole_D": 0.0, "symmetry_number": 12}, "SiH(CH3)2(N(CH3)2)": {"spin": "singlet", "reacting_bonds": ["Si–H 1.49 Å, order 0.94"], "charges_e": ["Si +0.39"], "dipole_D": 0.85, "symmetry_number": 1}, "GeH3CH3": {"spin": "singlet", "reacting_bonds": ["Ge–C 1.95 Å, order 1.06"], "charges_e": ["Ge +0.28"], "dipole_D": 0.73, "symmetry_number": 3}}, "reaction_enthalpy_at_298_K_kJ_mol": {"ωB97M-V": 21.1, "PW6B95-D3(BJ)": 18.2, "PBE0-D3(BJ)": 19.4, "r²SCAN-D4": 21.0, "CCSD(T)": 17.2, "range": "3.9 kJ/mol, 20% of their mean size", "signs": "agree"}, "of_which_zero_point_kJ_mol": 3.6, "reaction_entropy_at_298_K_J_mol_K": 22.2, "ωB97M-V_reaction_free_energy_at_1_bar_kJ_mol": {"100 °C": 12.8, "200 °C": 10.6, "300 °C": 8.5, "400 °C": 6.3}, "paths": [{"whole_spin": "singlet", "tries": 144, "path": "The lowest found. A lower one may exist.", "stages": [{"saddle_between": "the reactants' complex and the products' complex, by descents on the potential, whose saddle is like this one", "imaginary_mode_cm-1": "424i", "enthalpy_over_the_free_reactants_at_298_K_kJ_mol": {"ωB97M-V": 315.6, "PW6B95-D3(BJ)": 302.9, "PBE0-D3(BJ)": 301.3, "r²SCAN-D4": 302.5, "range": "14.3 kJ/mol, 5% of their mean size", "signs": "agree"}, "of_which_zero_point_kJ_mol": 9.1, "entropy_at_298_K_J_mol_K": -166.7, "parting": ["Si–C 2.41 Å, order 0.41", "Ge–H 1.68 Å, order 0.44"], "forming": ["Si–H 1.64 Å, order 0.46", "Ge–C 2.33 Å, order 0.48"], "other_bonds_between_the_two": ["Si–Ge 2.77 Å, order 0.29"], "charge_on_the_first_reactants_atoms_e": -0.03, "structure_Å": "C 0.00 0.00 0.00; H 0.58 0.71 0.62; H -1.06 0.15 0.22; H 0.28 -1.02 0.33; N 0.28 0.22 -1.41; C 1.71 0.11 -1.65; H 1.95 0.30 -2.71; H 2.26 0.86 -1.05; H 2.11 -0.89 -1.38; Si -0.79 -0.56 -2.59; C -0.15 0.14 -4.20; H 0.47 1.02 -4.04; H 0.42 -0.61 -4.78; H -1.01 0.43 -4.82; C -2.49 -0.19 -1.92; H -2.86 -1.01 -1.29; H -3.21 -0.05 -2.73; H -2.46 0.73 -1.31; C -2.01 -2.11 -3.97; H -2.86 -2.54 -3.42; H -2.36 -1.18 -4.43; H -1.80 -2.77 -4.83; Ge -0.21 -3.24 -3.00; H -0.20 -1.94 -1.93; H 0.86 -3.82 -1.99; H 0.63 -2.99 -4.26; H -1.28 -4.34 -2.98"}]}], "rates": {"°C": [100, 200, 300, 400], "log10_rate_constant_cm3_per_molecule_and_s": {"ωB97M-V": [-59.3, -49.8, -43.5, -39.1], "PW6B95-D3(BJ)": [-57.5, -48.4, -42.4, -38.2], "PBE0-D3(BJ)": [-57.3, -48.2, -42.2, -38.0], "r²SCAN-D4": [-57.4, -48.3, -42.4, -38.1], "range": [2.0, 1.6, 1.3, 1.1]}, "ωB97M-V_log10_chance_per_collision": [-49.8, -40.3, -34.2, -29.8], "ωB97M-V_limited_at_300_°C_by": "a saddle", "ωB97M-V_tunnelling_factor_at_the_highest_saddle": [1.1, 1.1, 1.0, 1.0]}, "run_times": ["search over shapes, conformers and spins, with the learned potential OrbMol-v2, 4 runs (5 to 22 atoms): 10 to 74 s each on 4 vCPUs (AMD EPYC, Intel Xeon).", "ωB97X-D3(BJ) relaxations and vibrations, and single points in four functionals, in PySCF, 2 runs (19 to 22 atoms): 431 to 660 s each on 8 vCPUs (AMD EPYC).", "ωB97X-D3(BJ) relaxations and vibrations, and single points in four functionals, in PySCF, 2 runs (5 to 8 atoms): 24 to 82 s each on 4 vCPUs (AMD EPYC, Intel Xeon).", "search for a reaction's path, with the learned potential OrbMol-v2, 2 runs (27 atoms): 1,366 to 1,392 s each on 16 vCPUs (AMD EPYC).", "ωB97X-D3(BJ) saddle search and vibrations, and single points in four functionals, in PySCF (27 atoms): 2,660 s on 8 vCPUs (AMD EPYC).", "CCSD(T) in a triple-zeta basis, and MP2 in that and a quadruple-zeta one, in PySCF (22 atoms): 2,165 s on 32 vCPUs (AMD EPYC).", "CCSD(T) in a triple-zeta basis, and MP2 in that and a quadruple-zeta one, in PySCF, 2 runs (5 to 8 atoms): 44 to 70 s each on 4 vCPUs (AMD EPYC, Intel Xeon).", "CCSD(T) in a triple-zeta basis, and MP2 in that and a quadruple-zeta one, in PySCF (19 atoms): 1,846 s on 16 vCPUs (Intel Xeon)."]}